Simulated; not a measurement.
{"property": "how strain changes a point defect's energies", "host": "silicon", "formula": "Si", "defect": "Au on a site of Si", "symbol": "Au_Si", "method": "Plane-wave PAW DFT, in a supercell of 256 sites with one k-point away from Γ, Gaussian smearing of 0.01 eV and no symmetry, at 0 K and without vibrations, dispersion or spin–orbit coupling. Each charge starts from its own lowest site, structure and spin, which a search of many sites, rebonded shapes and random moves had found in r²SCAN and HSE06, without strain and with an older build. Other low shapes or spins were tried again here, and any that came lower was taken. HSE06 relaxed the atoms to 0.005 eV/Å without strain, and to 0.01 at each strain of the series. DD-r²SCAN and r²SCAN each moved the atoms again, without strain. Each method has its own lattice and elastic constants, and its cutoff's middle is 390 eV in HSE06, 450 eV in DD-r²SCAN and 450 eV in r²SCAN. DD-r²SCAN is a dielectric-dependent global hybrid on r²SCAN, whose 8.5% of exact exchange is the inverse of r²SCAN's optical permittivity. G₀W₀ gives only the slope of the host's gap, on r²SCAN's orbitals and lattice and among 6×6×6 k-points, and warned that its gap or screening isn't converged. Each relaxed cell was searched for lower electronic states, with an open shell's net spin held. A strained one starts from the unstrained structure and magnetic order, so another form may come lower under strain. Dipoles come from the stress less the perfect supercell's, averaged over the defect's own symmetry. Charged formation energies have Kumagai and Oba's correction, with r²SCAN's static permittivity and its slope in the strain. Their dipoles take the band edge's own slope, in place of the program's estimated offset.", "known_error": "Against measurements, and as a share of their mean size, HSE06 missed the volumes of 12 dopants in Si, Ge, GaAs and diamond by 20% on average, the pressure shifts of 16 levels in Si, Ge, GaAs and InP by 19%, and the traceless dipoles of 6 defects in Si and diamond by 26%, with every clear sign right. Most of those levels' shifts are largely the band's own. No other host was checked, and so no oxide or nitride.", "definitions": "Strain and stress are positive in tension. The conventional cell's a lies along x and its b in the plane of x and y, and tensors are listed as xx, yy, zz, yz, xz and xy. The elastic dipole is minus the formation energy's slope in the strain, with the atoms' chemical potentials fixed. The relaxation volume is that energy's slope in the pressure, where 1 Å³ is 6.24 meV/GPa. It's the crystal's change of volume at a fixed number of sites. An atom's listed neighbours are only its nearest, and may leave out bonds that are over about a tenth longer. A charged defect's values depend on where its electrons go, and have the Fermi level tied to the valence band's top unless they name the conduction band. Where a strain splits either edge, dipoles and slopes take its mean, while the series takes the highest valence state and the lowest conduction one. Under biaxial strain the crystal is a film on the named plane with a free face, and under uniaxial stress a bar along the named direction with free sides, both by linear elasticity. Slopes are for the printed orientation under each equivalent plane or direction. The series takes at each sign the one that lowers the energy most, as if the defect could turn. Each charge is oriented and turned by itself, so the difference of two charges' printed slopes needn't be a level's.", "notes": ["At the charge +1: Another spin lay close in the search, so the spin is uncertain.", "At the charge 0: The search's lowest state in HSE06 had three unpaired electrons. A distorted one with a single unpaired electron was chosen by hand instead, as the likelier real state, so it needn't be HSE06's lowest.", "At the charge -1: Another spin lay close in the search, so the spin is uncertain.", "At a biaxial strain of -1% in HSE06, the charge 0 may have changed its form, as its energy is 29 meV lower than the stresses account for.", "At a uniaxial strain of -1% in HSE06, the charge 0 may have changed its form, as an atom moved 0.20 Å and its energy is 34 meV lower than the stresses account for."], "host_crystal": {"space_group": "Fd-3m", "a_b_c_Å": {"HSE06": [5.439, 5.439, 5.439], "DD-r²SCAN": [5.438, 5.438, 5.438], "r²SCAN": [5.444, 5.444, 5.444]}, "volume_per_atom_Å3": {"HSE06": 20.11, "DD-r²SCAN": 20.1, "r²SCAN": 20.17}, "bulk_modulus_GPa": {"HSE06": 98, "DD-r²SCAN": 99, "r²SCAN": 97}, "elastic_constants_in_HSE06_GPa": {"C11": 169, "C12": 63, "C44": 81}, "band_gap_eV": {"HSE06": 1.14, "DD-r²SCAN": 1.13, "r²SCAN": 0.77}, "gap_under_pressure_meV_per_GPa": {"HSE06": -17.8, "DD-r²SCAN": -17.0, "r²SCAN": -17.7, "G₀W₀": -15.4}, "dipole_to_add_per_unit_charge_for_the_conduction_band_in_HSE06_eV": [-1.7, -1.7, -1.7, 0.0, 0.0, 0.0]}, "states": [{"charge": 1, "net_spin_μB": 0, "structure_in_HSE06": {"point_group_within_0.04_Å": "-42m", "in_words": "One Au has 4 Si at 2.43 Å, and lies on a site of Si, which in the perfect crystal has 4 neighbours at a mean 2.35 Å.", "nearest_atoms_Å": ["Au 0.00 0.00 0.00", "Si -1.33 1.33 1.54", "Si -1.33 -1.33 -1.54", "Si 1.33 1.33 -1.54", "Si 1.33 -1.33 1.54"]}, "Bader_charges_and_volumes_in_HSE06": "Au -1.15 e and 29.0 Å³", "elastic_dipole_eV": {"HSE06": [-3.3, -3.3, 11.2, 0.0, 0.0, 0.0], "DD-r²SCAN": [-3.3, -3.3, 11.0, 0.0, 0.0, 0.0], "r²SCAN": [-3.0, -3.0, 10.6, 0.0, 0.0, 0.0]}, "relaxation_volume_Å3": {"HSE06": 2.5, "DD-r²SCAN": 2.4, "r²SCAN": 2.5}, "relaxation_volume_with_the_Fermi_level_at_the_conduction_band_Å3": {"HSE06": -0.3, "DD-r²SCAN": -0.3, "r²SCAN": -0.3}, "slopes_of_the_formation_energy": {"meV_per_%_of_biaxial_strain": {"(0 0 1)": {"HSE06": 149, "DD-r²SCAN": 146, "r²SCAN": 138}, "(0 1 0), (1 0 0)": {"HSE06": -103, "DD-r²SCAN": -101, "r²SCAN": -98}}, "meV_per_%_of_strain_under_uniaxial_stress": {"[1 1 0], [1 -1 0]": {"HSE06": 70, "DD-r²SCAN": 68, "r²SCAN": 65}, "[1 0 -1], [0 1 1], [1 0 1], [0 1 -1]": {"HSE06": -48, "DD-r²SCAN": -47, "r²SCAN": -46}}}}, {"charge": 0, "net_spin_μB": 1, "structure_in_HSE06": {"point_group_within_0.04_Å": "mm2", "in_words": "One Au has 4 Si at 2.39 to 2.44 Å, and lies on a site of Si, which in the perfect crystal has 4 neighbours at a mean 2.35 Å. The largest moments, in μB, are 0.19 on Au, 0.15 on Si and 0.15 on Si.", "nearest_atoms_Å": ["Au 0.00 0.00 0.00", "Si -1.14 -1.48 -1.49", "Si -1.14 1.48 1.49", "Si 1.42 1.40 -1.41", "Si 1.42 -1.41 1.41"]}, "elastic_dipole_eV": {"HSE06": [-5.4, 5.0, 5.0, 4.2, 0.0, 0.0], "DD-r²SCAN": [-5.5, 4.9, 4.9, 4.2, 0.0, 0.0], "r²SCAN": [-5.3, 4.8, 4.8, 4.1, 0.0, 0.0]}, "relaxation_volume_Å3": {"HSE06": 2.5, "DD-r²SCAN": 2.3, "r²SCAN": 2.4}, "slopes_of_the_formation_energy": {"meV_per_%_of_biaxial_strain": {"(0 0 1), (0 1 0)": {"HSE06": 41, "DD-r²SCAN": 42, "r²SCAN": 40}, "(1 0 0)": {"HSE06": -140, "DD-r²SCAN": -139, "r²SCAN": -135}}, "meV_per_%_of_strain_under_uniaxial_stress": {"[1 1 0], [1 -1 0], [1 0 -1], [1 0 1]": {"HSE06": 19, "DD-r²SCAN": 20, "r²SCAN": 19}, "[0 1 1]": {"HSE06": -110, "DD-r²SCAN": -110, "r²SCAN": -107}, "[0 1 -1]": {"HSE06": -21, "DD-r²SCAN": -20, "r²SCAN": -19}}}}, {"charge": -1, "net_spin_μB": 0, "structure_in_HSE06": {"point_group_within_0.04_Å": "-42m", "in_words": "One Au has 4 Si at 2.39 Å, and lies on a site of Si, which in the perfect crystal has 4 neighbours at a mean 2.35 Å.", "nearest_atoms_Å": ["Au 0.00 0.00 0.00", "Si -1.45 1.23 1.45", "Si 1.45 -1.23 1.45", "Si -1.45 -1.23 -1.45", "Si 1.45 1.23 -1.45"]}, "Bader_charges_and_volumes_in_HSE06": "Au -1.28 e and 28.9 Å³", "elastic_dipole_eV": {"HSE06": [5.9, -7.9, 5.9, 0.0, 0.0, 0.0], "DD-r²SCAN": [5.9, -8.0, 5.9, 0.0, 0.0, 0.0], "r²SCAN": [5.7, -7.7, 5.7, 0.0, 0.0, 0.0]}, "relaxation_volume_Å3": {"HSE06": 2.1, "DD-r²SCAN": 2.0, "r²SCAN": 2.1}, "relaxation_volume_with_the_Fermi_level_at_the_conduction_band_Å3": {"HSE06": 4.9, "DD-r²SCAN": 4.7, "r²SCAN": 4.9}, "slopes_of_the_formation_energy": {"meV_per_%_of_biaxial_strain": {"(0 0 1), (1 0 0)": {"HSE06": 64, "DD-r²SCAN": 64, "r²SCAN": 62}, "(0 1 0)": {"HSE06": -177, "DD-r²SCAN": -176, "r²SCAN": -171}}, "meV_per_%_of_strain_under_uniaxial_stress": {"[1 1 0], [1 -1 0], [0 1 1], [0 1 -1]": {"HSE06": 30, "DD-r²SCAN": 30, "r²SCAN": 29}, "[1 0 -1], [1 0 1]": {"HSE06": -83, "DD-r²SCAN": -82, "r²SCAN": -80}}}}], "levels": [{"transition": "(+1/0)", "above_the_valence_band_eV": {"HSE06": 0.32, "DD-r²SCAN": 0.3, "r²SCAN": 0.17}, "growth_of_its_distance_from_the_valence_band_meV_per_GPa": {"HSE06": 0, "DD-r²SCAN": 0, "r²SCAN": -1}, "growth_of_its_distance_from_the_conduction_band_meV_per_GPa": {"HSE06": -18, "DD-r²SCAN": -17, "r²SCAN": -17}}, {"transition": "(0/-1)", "above_the_valence_band_eV": {"HSE06": 0.61, "DD-r²SCAN": 0.62, "r²SCAN": 0.46}, "growth_of_its_distance_from_the_valence_band_meV_per_GPa": {"HSE06": -2, "DD-r²SCAN": -2, "r²SCAN": -2}, "growth_of_its_distance_from_the_conduction_band_meV_per_GPa": {"HSE06": -15, "DD-r²SCAN": -15, "r²SCAN": -16}}], "agreement_of_the_methods": "Each of the defect's volumes and slopes has 3 methods. Of the 19 that aren't close to zero, they agree on every sign, and their range is a median 4% of the largest size.", "series_in_HSE06": {"hydrostatic_pressure": {"volume_change_%": [-1.5, 0.0, 1.5], "pressure_GPa": [1.52, 0.0, -1.42], "band_gap_eV": [1.109, 1.136, 1.162], "charge_+1": {"change_in_formation_energy_meV": [23, 0, -24], "the_same_at_the_conduction_band_meV": [-4, 0, 2], "mean_distance_from_Au_to_its_4_nearest_Si_Å": [2.421, 2.433, 2.445]}, "charge_0": {"change_in_formation_energy_meV": [22, 0, -23], "mean_distance_from_Au_to_its_4_nearest_Si_Å": [2.404, 2.415, 2.426]}, "charge_-1": {"change_in_formation_energy_meV": [18, 0, -20], "mean_distance_from_Au_to_its_4_nearest_Si_Å": [2.378, 2.388, 2.398]}, "(+1/0)_above_the_valence_band_eV": [0.323, 0.323, 0.324], "(0/-1)_above_the_valence_band_eV": [0.609, 0.613, 0.616]}, "biaxial_strain_on_(0 0 1)_unless_another_is_named": {"strain_%": [-2.0, -1.0, 0.0, 1.0, 2.0], "stress_GPa": [-3.92, -1.9, 0.0, 1.8, 3.49], "volume_change_per_unit_strain": 1.26, "band_gap_eV": [0.89, 1.015, 1.136, 0.965, 0.799], "rise_of_the_valence_top_beyond_its_mean_slope_meV": [97, 46, 0, 86, 169], "what_spin–orbit_coupling_would_add_to_that_rise_meV": [0, 0, 0, -14, -16], "charge_+1": {"plane": ["(0 0 1)", "(0 0 1)", null, "(0 1 0)", "(0 1 0)"], "change_in_formation_energy_meV": [-253, -116, 0, -22, -53], "the_same_at_the_conduction_band_meV": [-499, -237, 0, -193, -390], "mean_distance_from_Au_to_its_4_nearest_Si_Å": [2.412, 2.422, 2.433, 2.443, 2.452]}, "charge_0": {"plane": ["(0 0 1)", "(0 0 1)", null, "(1 0 0)", "(1 0 0)"], "change_in_formation_energy_meV": [-247, -113, 0, -141, -282], "mean_distance_from_Au_to_its_4_nearest_Si_Å": [2.394, 2.404, 2.415, 2.424, 2.433]}, "charge_-1": {"plane": ["(0 0 1)", "(0 0 1)", null, "(0 1 0)", "(0 1 0)"], "change_in_formation_energy_meV": [-252, -117, 0, -261, -517], "mean_distance_from_Au_to_its_4_nearest_Si_Å": [2.371, 2.379, 2.388, 2.396, 2.404]}, "(+1/0)_above_the_valence_band_eV": [0.33, 0.326, 0.323, 0.205, 0.095], "(0/-1)_above_the_valence_band_eV": [0.607, 0.608, 0.613, 0.492, 0.378]}, "uniaxial_stress_along_[1 1 0]_unless_another_is_named": {"strain_%": [-1.0, 0.0, 1.0], "stress_GPa": [-1.76, 0.0, 1.7], "volume_change_per_unit_strain": 0.59, "band_gap_eV": [1.027, 1.136, 1.048], "rise_of_the_valence_top_beyond_its_mean_slope_meV": [74, 0, 40], "what_spin–orbit_coupling_would_add_to_that_rise_meV": [-13, 0, -5], "charge_+1": {"direction": ["[1 1 0]", null, "[1 0 -1]"], "change_in_formation_energy_meV": [-1, 0, -29], "the_same_at_the_conduction_band_meV": [-110, 0, -117], "mean_distance_from_Au_to_its_4_nearest_Si_Å": [2.428, 2.433, 2.437]}, "charge_0": {"direction": ["[1 1 0]", null, "[0 1 1]"], "change_in_formation_energy_meV": [-99, 0, -108], "mean_distance_from_Au_to_its_4_nearest_Si_Å": [2.41, 2.415, 2.419]}, "charge_-1": {"direction": ["[1 1 0]", null, "[1 0 -1]"], "change_in_formation_energy_meV": [-124, 0, -122], "mean_distance_from_Au_to_its_4_nearest_Si_Å": [2.384, 2.388, 2.392]}, "(+1/0)_above_the_valence_band_eV": [0.226, 0.323, 0.244], "(0/-1)_above_the_valence_band_eV": [0.587, 0.613, 0.599]}}, "run_times": ["r²SCAN relaxation and search for lower states of the perfect supercell, in the DFT code (256 atoms): 158 s on 16 vCPUs (AMD EPYC).", "r²SCAN relaxation, in the DFT code, 7 runs (256 atoms): 200 to 1,611 s each on 8 vCPUs (AMD EPYC, Intel Xeon).", "HSE06 relaxation and search for lower states of the perfect supercell, in the DFT code (256 atoms): 30 s on one H200.", "HSE06 relaxation, in the DFT code, 4 runs (256 atoms): 14 to 22 s each on one H200.", "HSE06 relaxation and search for lower states, in the DFT code, 4 runs (256 atoms): 43 to 140 s each on one H200.", "HSE06 relaxations and searches for lower states under strain of the perfect supercell, in the DFT code, 3 runs (256 atoms): 59 to 105 s each on one H100.", "HSE06 relaxations and searches for lower states under strain of the perfect supercell, in the DFT code, 4 runs (256 atoms): 56 to 110 s each on one H200.", "HSE06 relaxations and searches for lower states under strain, in the DFT code, 3 runs (256 atoms): 277 to 304 s each on one H200.", "DD-r²SCAN relaxation and search for lower states of the perfect supercell, in the DFT code (256 atoms): 47 s on one H200.", "DD-r²SCAN relaxation and search for lower states, in the DFT code, 3 runs (256 atoms): 60 to 78 s each on one H200.", "r²SCAN relaxation and search for lower states, in the DFT code, 3 runs (256 atoms): 318 to 432 s each on 16 vCPUs (AMD EPYC, Intel Xeon)."]}